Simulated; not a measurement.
{"series": "Single impacts of Ar at 50 eV on fluorinated monoclinic HfO₂(-111), with 18.3 F per nm², at 75° from the normal", "what_changes": "the aim, and with it the azimuth", "about": "These values are gathered from the members' own records, and the series may have further members that aren't given here. A pair of members is compared in the methods that have both. The methods disagree on it if two put it in opposite orders, each by more than any stated margin, and it's otherwise too close to tell if one is within that margin. Signs are counted likewise. A percentage is null where the mean size is within the margin. Agreement between methods doesn't show that they're right.", "quantities": [{"quantity": "the share of its energy that the projectile takes away, in %", "methods_and_checks": ["Each value is from one trajectory of a neutral atom into a slab at rest, by Born–Oppenheimer dynamics in VASP in the functional that is named. It hasn't been checked against measurements. The periodic cells are small, which can change what leaves and the damage. Such cells were tested against much larger ones with Ar, on a learned potential. Where either cell lost an atom off its top, both lost as many in about 70%. The counts of broken bonds differed by 28% of their mean. Bonds are judged by distance."], "members": [{"member": "point 1 of an evenly scattered sequence", "note": "In r²SCAN: The Ar is reflected, and keeps 37.44 eV (74.9% of its energy). Nothing else leaves within 241 fs. No bond is left broken or new.", "r²SCAN": 74.9}, {"member": "point 2 of an evenly scattered sequence", "note": "In r²SCAN: The Ar is reflected, and keeps 29.72 eV (59.4% of its energy). Nothing else leaves within 406 fs. Once relaxed, atoms of the slab that have moved by over 1 Å: 1 F (it began 1.2 Å above the host's top). The furthest move is 2.99 Å. Bonds between its remaining atoms that are broken: 1 Hf–F. New ones: 2 Hf–F and 1 Hf–O (2.10 to 2.87 Å).", "r²SCAN": 59.4}]}, {"quantity": "the projectile's greatest depth beneath the host's highest atom, in Å", "methods_and_checks": ["Each value is from one trajectory of a neutral atom into a slab at rest, by Born–Oppenheimer dynamics in VASP in the functional that is named. It hasn't been checked against measurements."], "members": [{"member": "point 1 of an evenly scattered sequence", "r²SCAN": -2.3}, {"member": "point 2 of an evenly scattered sequence", "r²SCAN": -2.83}]}, {"quantity": "the greatest kinetic energy of any of the slab's atoms, in eV", "methods_and_checks": ["Each value is from one trajectory of a neutral atom into a slab at rest, by Born–Oppenheimer dynamics in VASP in the functional that is named. It hasn't been checked against measurements."], "members": [{"member": "point 1 of an evenly scattered sequence", "r²SCAN": 6.75}, {"member": "point 2 of an evenly scattered sequence", "r²SCAN": 16.18}]}, {"quantity": "the potential energy at the step with the greatest force on the projectile, in eV", "methods_and_checks": ["Single points in VASP on structures from one r²SCAN trajectory for each member, counted from the slab at rest and the projectile far away. All the methods share those structures, and what an impact leaves is partly chance, so their agreement doesn't make a jump between members a trend. No such energy has been checked against a measurement."], "members": [{"member": "point 1 of an evenly scattered sequence", "r²SCAN": 8.03, "r²SCAN+rVV10": 7.86, "PBEsol": 7.58, "RPBE": 8.48}, {"member": "point 2 of an evenly scattered sequence", "r²SCAN": 10.91, "r²SCAN+rVV10": 10.78, "PBEsol": 10.32, "RPBE": 11.23}], "agreement": {"margin": 0.2, "all methods": {"on_each_member's_sign": {"agree": 2, "disagree": 0}, "on_each_pair's_order": {"agree": 1, "disagree": 0}}, "r²SCAN+rVV10 against r²SCAN": {"on_each_member's_sign": {"agree": 2, "disagree": 0}, "on_each_pair's_order": {"agree": 1, "disagree": 0}, "mean_difference": -0.15, "mean_absolute_difference_as_percent_of_the_mean_size": 1.6, "mean_absolute_difference_in_changes_between_members_as_percent_of_their_mean_size": 1.4}, "PBEsol against r²SCAN": {"on_each_member's_sign": {"agree": 2, "disagree": 0}, "on_each_pair's_order": {"agree": 1, "disagree": 0}, "mean_difference": -0.52, "mean_absolute_difference_as_percent_of_the_mean_size": 5.5, "mean_absolute_difference_in_changes_between_members_as_percent_of_their_mean_size": 4.9}, "RPBE against r²SCAN": {"on_each_member's_sign": {"agree": 2, "disagree": 0}, "on_each_pair's_order": {"agree": 1, "disagree": 0}, "mean_difference": 0.385, "mean_absolute_difference_as_percent_of_the_mean_size": 4.1, "mean_absolute_difference_in_changes_between_members_as_percent_of_their_mean_size": 4.5}}}]}